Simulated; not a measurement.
{"formula": "Ca3AlP3", "space_group": "Cmce", "property": "band gap", "method": {"name": "HSE06, without phonons or spin–orbit coupling, but for the values that name the coupling", "program": "dft", "known_error": "In our tests on 150 semiconductors to which it gave 1 to 4 eV, HSE06 missed the measured gap by 0.3 eV on average, and was up to about 1 eV too narrow in ionic ones."}, "caution": "The crystal's structure or ground state is in some doubt; see the notes after the results.", "structure": {"cell": {"a": 17.89, "b": 6.213, "c": 11.785}, "sites": [["Ca", "8f", 0, 0.1696, 0.1515], ["Ca", "16g", 0.1785, 0.1831, 0.8678], ["Al", "8d", 0.4142, 0, 0], ["P", "8f", 0, 0.2159, 0.3953], ["P", "16g", 0.1596, 0.2135, 0.6213]], "relaxed_in": "r²SCAN", "starting_structure": "a guess, made by putting other elements into another crystal's structure, and relaxing or resizing it with learned potentials"}, "values": {"band_gap_eV": 1.88, "gap_type": "direct", "valence_top_at": "Γ", "conduction_bottom_at": "Γ", "least_direct_gap_eV": 1.88, "band_gap_with_spin_orbit_eV": 1.88}, "ground_state": {"method": "r²SCAN", "program": "dft", "energy_above_hull_meV_per_atom": 23, "band_gap_eV": 1.48, "magnetic_order": "none"}, "notes_on_the_results": {"notes": ["Spin–orbit coupling doesn't change the gap in r²SCAN on this structure, and so is taken not to change HSE06's.", "The remaining notes are on the crystal's structure and ground state.", "The crystal lies 23 meV per atom above another structure of this formula, one built by analogy with a form of Ca₃InP₃, in space group Pnma."]}, "run_times": {"this_property": ["HSE06 single point with band energies (28 atoms, 24 k-points, bands at 3 k-points): 30 s on 32 vCPUs (AMD EPYC).", "r²SCAN+SOC single point with band energies (28 atoms, 16 k-points, with a search for the band edges over many further k-points): 25 s on 16 vCPUs (AMD EPYC).", "Together these used 23 vCPU-minutes.", "Of these, the runs added for a study of the band edges with spin–orbit coupling (methods run: r²SCAN+SOC) used 6.7 vCPU-minutes.", "A calculation may also rest on runs that weren't added for it."]}}